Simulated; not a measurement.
{"property": "how strain changes a point defect's energies", "host": "α-Al2O3", "formula": "Al2O3", "defect": "C on a site of Al paired with a vacancy of Al", "symbol": "C_Al–v_Al", "method": "Plane-wave PAW DFT, in a supercell of 190 sites with one k-point away from Γ, Gaussian smearing of 0.01 eV and no symmetry, at 0 K and without vibrations, dispersion or spin–orbit coupling. Each charge starts from its own lowest site, structure and spin, which a search of many sites, rebonded shapes and random moves had found in r²SCAN and HSE06, without strain and with an older build. HSE06 relaxed the atoms to 0.005 eV/Å without strain, and to 0.01 at each strain of the series. DD-r²SCAN, r²SCAN and HSEsol each moved the atoms again, without strain. Each method has its own lattice and elastic constants, and its cutoff's middle is 510 eV in HSE06, 570 eV in DD-r²SCAN, 570 eV in r²SCAN and 570 eV in HSEsol. DD-r²SCAN is a dielectric-dependent global hybrid on r²SCAN, whose 32.2% of exact exchange is the inverse of r²SCAN's optical permittivity. G₀W₀ gives only the slope of the host's gap, on r²SCAN's orbitals and lattice and among 4×4×4 k-points. Each relaxed cell was searched for lower electronic states, with an open shell's net spin held. A strained one starts from the unstrained structure and magnetic order, so another form may come lower under strain. Dipoles come from the stress less the perfect supercell's, averaged over the defect's own symmetry. Charged formation energies have Kumagai and Oba's correction, with r²SCAN's static permittivity and its slope in the strain. Their dipoles take the band edge's own slope, in place of the program's estimated offset.", "known_error": "Against measurements, and as a share of their mean size, HSE06 missed the volumes of 12 dopants in Si, Ge, GaAs and diamond by 20% on average, the pressure shifts of 16 levels in Si, Ge, GaAs and InP by 19%, and the traceless dipoles of 6 defects in Si and diamond by 26%, with every clear sign right. Most of those levels' shifts are largely the band's own. No other host was checked, and so no oxide or nitride.", "definitions": "Strain and stress are positive in tension. The conventional cell's a lies along x and its b in the plane of x and y, and tensors are listed as xx, yy, zz, yz, xz and xy. The elastic dipole is minus the formation energy's slope in the strain, with the atoms' chemical potentials fixed. The relaxation volume is that energy's slope in the pressure, where 1 Å³ is 6.24 meV/GPa. It's the crystal's change of volume at a fixed number of sites. An atom's listed neighbours are only its nearest, and may leave out bonds that are over about a tenth longer. So these volumes and the series leave out the new site that a vacancy's atom may take elsewhere, which its formation volume and enthalpy would include. A charged defect's values depend on where its electrons go, and have the Fermi level tied to the valence band's top unless they name the conduction band. Where a strain splits either edge, dipoles and slopes take its mean, while the series takes the highest valence state and the lowest conduction one. Under biaxial strain the crystal is a film on the named plane with a free face, and under uniaxial stress a bar along the named direction with free sides, both by linear elasticity. Slopes are for the printed orientation under each equivalent plane or direction. The series takes at each sign the one that lowers the energy most, as if the defect could turn. Each charge is oriented and turned by itself, so the difference of two charges' printed slopes needn't be a level's. The values hold only for the printed form and its copies under the host's symmetry. Any form on an unlike site or along an unlike bond wasn't strained, though it can lie close in energy and have slopes of the other sign.", "notes": ["At the charge 0: Another spin lay close in the search, so the spin is uncertain.", "By the search it can also take the charge -7, -5, -4, -3, +1, +2 and +3, at which it wasn't strained.", "All the methods share a supercell and k-point that needn't have the host's symmetry. Where an unpaired electron has nearly equal orbitals to choose from, that can pick one or turn the dipole.", "r²SCAN has no value for the charge 0, since its spin was shared out differently.", "r²SCAN has no value for the charge -1, since its spin was shared out differently."], "host_crystal": {"space_group": "R-3c", "a_b_c_Å": {"HSE06": [4.753, 4.753, 12.98], "DD-r²SCAN": [4.719, 4.719, 12.89], "r²SCAN": [4.759, 4.759, 12.996], "HSEsol": [4.73, 4.73, 12.906]}, "volume_per_atom_Å3": {"HSE06": 8.46, "DD-r²SCAN": 8.29, "r²SCAN": 8.5, "HSEsol": 8.34}, "bulk_modulus_GPa": {"HSE06": 258, "DD-r²SCAN": 277, "r²SCAN": 255, "HSEsol": 266}, "elastic_constants_in_HSE06_GPa": {"C11": 500, "C12": 166, "C13": 121, "C14": 21, "C24": -21, "C33": 503, "C44": 150, "C56": 21, "C66": 167}, "band_gap_eV": {"HSE06": 8.17, "DD-r²SCAN": 10.51, "r²SCAN": 7.15, "HSEsol": 8.29}, "gap_under_pressure_meV_per_GPa": {"HSE06": 51.3, "DD-r²SCAN": 50.2, "r²SCAN": 49.6, "HSEsol": 49.6, "G₀W₀": 56.8}, "dipole_to_add_per_unit_charge_for_the_conduction_band_in_HSE06_eV": [17.6, 17.6, 5.3, 0.0, 0.0, 0.0]}, "states": [{"charge": 0, "net_spin_μB": 2, "structure_in_HSE06": {"point_group_within_0.04_Å": "1", "in_words": "One C lies between the sites, with 3 O at 1.28 to 1.29 Å. One Al lies between the sites, with 6 O at 1.89 to 1.94 Å. A site of Al, which in the perfect crystal has 6 neighbours at a mean 1.91 Å, is empty, with 6 O at 1.83 to 2.06 Å from its middle. A site of Al, which in the perfect crystal has 6 neighbours at a mean 1.91 Å, is empty, with 3 O at 1.88 to 1.90 Å and 3 O at 2.09 to 2.18 Å from its middle. A site of Al, which in the perfect crystal has 6 neighbours at a mean 1.91 Å, is empty, with 6 O at 1.83 to 1.92 Å from its middle. The largest moments, in μB, are 0.72 on O and 0.72 on O.", "nearest_atoms_Å": ["C 0.00 0.00 -1.71", "Al 0.00 0.00 1.62", "O 0.63 1.12 -1.70", "O 0.64 -1.10 -1.69", "O -1.29 0.00 -1.71", "O 0.92 1.36 2.54", "O -1.64 0.10 2.56", "O 0.71 -1.50 2.55", "O -0.92 -1.37 0.60", "O -0.73 1.47 0.60", "O 1.64 -0.12 0.61", "O 1.78 0.15 -3.90", "O -0.78 -1.61 -3.90", "O -1.02 1.56 -3.90", "O -0.77 1.29 4.93", "O 1.51 -0.02 4.92", "O -0.77 -1.41 4.96"]}, "Bader_charges_and_volumes_in_HSE06": "C +2.43 e and 2.6 Å³; Al +2.59 e and 3.2 Å³; the perfect host's Al +2.59 e and 3.1 Å³; the perfect host's O -1.72 e and 12.0 Å³", "elastic_dipole_eV": {"HSE06": [3.7, 2.4, 19.0, 1.9, -0.2, 1.1], "DD-r²SCAN": [3.7, 1.5, 18.9, 1.7, -0.8, 1.2], "HSEsol": [2.6, 1.5, 17.3, 1.9, 0.1, 1.0]}, "relaxation_volume_Å3": {"HSE06": 5.4, "DD-r²SCAN": 4.9, "HSEsol": 4.5}, "slopes_of_the_formation_energy": {"meV_per_%_of_biaxial_strain": {"(0 0 1)": {"HSE06": 31, "DD-r²SCAN": 39, "HSEsol": 47}}, "meV_per_%_of_strain_under_uniaxial_stress": {"[1 0 0]": {"HSE06": 6, "DD-r²SCAN": 3, "HSEsol": 12}, "[0 1 0]": {"HSE06": 26, "DD-r²SCAN": 34, "HSEsol": 29}, "[1 1 0]": {"HSE06": 1, "DD-r²SCAN": 4, "HSEsol": 8}}}}, {"charge": -1, "net_spin_μB": 1, "structure_in_HSE06": {"point_group_within_0.04_Å": "1", "in_words": "One C lies between the sites, with 3 O at 1.28 to 1.29 Å. One Al lies between the sites, with 6 O at 1.89 to 1.94 Å. A site of Al, which in the perfect crystal has 6 neighbours at a mean 1.91 Å, is empty, with 3 O at 1.83 to 1.84 Å and 3 O at 1.99 to 2.06 Å from its middle. A site of Al, which in the perfect crystal has 6 neighbours at a mean 1.91 Å, is empty, with 3 O at 1.90 to 1.91 Å and 3 O at 2.10 to 2.11 Å from its middle. A site of Al, which in the perfect crystal has 6 neighbours at a mean 1.91 Å, is empty, with 6 O at 1.83 to 1.91 Å from its middle. The largest moments, in μB, are 0.72 on O.", "nearest_atoms_Å": ["C 0.00 0.00 -1.72", "Al 0.00 0.00 1.62", "O 0.63 1.12 -1.71", "O 0.64 -1.10 -1.69", "O -1.29 0.00 -1.71", "O 0.93 1.37 2.53", "O -1.65 0.12 2.53", "O 0.72 -1.49 2.54", "O 1.65 -0.11 0.60", "O -0.73 1.48 0.60", "O -0.92 -1.37 0.60", "O 1.78 0.15 -3.90", "O -0.78 -1.61 -3.89", "O -1.02 1.56 -3.90", "O -0.77 1.33 4.91", "O -0.78 -1.33 4.91", "O 1.54 -0.01 4.91"]}, "Bader_charges_and_volumes_in_HSE06": "C +2.43 e and 2.6 Å³; Al +2.58 e and 3.2 Å³", "elastic_dipole_eV": {"HSE06": [6.9, 5.9, 14.7, -0.3, -0.4, 2.5], "DD-r²SCAN": [6.9, 5.1, 14.1, -0.6, -0.7, 2.5], "HSEsol": [5.7, 5.0, 12.8, -0.3, -0.4, 2.5]}, "relaxation_volume_Å3": {"HSE06": 5.8, "DD-r²SCAN": 5.2, "HSEsol": 4.8}, "relaxation_volume_with_the_Fermi_level_at_the_conduction_band_Å3": {"HSE06": -2.4, "DD-r²SCAN": -2.9, "HSEsol": -3.1}, "slopes_of_the_formation_energy": {"meV_per_%_of_biaxial_strain": {"(0 0 1)": {"HSE06": -57, "DD-r²SCAN": -52, "HSEsol": -43}}, "meV_per_%_of_strain_under_uniaxial_stress": {"[1 0 0]": {"HSE06": -27, "DD-r²SCAN": -31, "HSEsol": -21}, "[0 1 0]": {"HSE06": 12, "DD-r²SCAN": 17, "HSEsol": 16}, "[1 1 0]": {"HSE06": -45, "DD-r²SCAN": -41, "HSEsol": -41}}}}, {"charge": -2, "net_spin_μB": 0, "structure_in_HSE06": {"point_group_within_0.1_Å": "3", "in_words": "One C lies between the sites, with 3 O at 1.28 Å. One Al lies between the sites, with 6 O at 1.89 to 1.94 Å. A site of Al, which in the perfect crystal has 6 neighbours at a mean 1.91 Å, is empty, with 3 O at 1.90 Å and 3 O at 2.10 Å from its middle. A site of Al, which in the perfect crystal has 6 neighbours at a mean 1.91 Å, is empty, with 6 O at 1.84 to 1.91 Å from its middle. A site of Al, which in the perfect crystal has 6 neighbours at a mean 1.91 Å, is empty, with 3 O at 1.84 Å and 3 O at 2.01 Å from its middle.", "nearest_atoms_Å": ["C 0.00 0.00 -1.72", "Al 0.00 0.00 1.62", "O -1.28 -0.01 -1.69", "O 0.64 1.11 -1.69", "O 0.65 -1.11 -1.69", "O 0.93 1.37 2.53", "O -1.65 0.12 2.53", "O 0.72 -1.49 2.53", "O -0.92 -1.37 0.60", "O 1.65 -0.11 0.60", "O -0.73 1.48 0.60", "O -1.03 1.49 -3.89", "O 1.80 0.14 -3.89", "O -0.78 -1.63 -3.89", "O -0.78 -1.33 4.91", "O 1.54 -0.01 4.91", "O -0.76 1.34 4.91"]}, "Bader_charges_and_volumes_in_HSE06": "C +2.43 e and 2.6 Å³; Al +2.58 e and 3.2 Å³", "elastic_dipole_eV": {"HSE06": [11.1, 11.1, 9.1, 0.0, 0.0, 0.0], "DD-r²SCAN": [10.7, 10.7, 8.5, 0.0, 0.0, 0.0], "r²SCAN": [10.3, 10.3, 7.7, 0.0, 0.0, 0.0], "HSEsol": [10.2, 10.2, 7.0, 0.0, 0.0, 0.0]}, "relaxation_volume_Å3": {"HSE06": 6.5, "DD-r²SCAN": 5.8, "r²SCAN": 5.9, "HSEsol": 5.4}, "relaxation_volume_with_the_Fermi_level_at_the_conduction_band_Å3": {"HSE06": -10.0, "DD-r²SCAN": -10.3, "r²SCAN": -10.0, "HSEsol": -10.4}, "slopes_of_the_formation_energy": {"meV_per_%_of_biaxial_strain": {"(0 0 1)": {"HSE06": -178, "DD-r²SCAN": -174, "r²SCAN": -169, "HSEsol": -168}}, "meV_per_%_of_strain_under_uniaxial_stress": {"[1 0 0], [0 1 0], [1 1 0]": {"HSE06": -63, "DD-r²SCAN": -61, "r²SCAN": -60, "HSEsol": -59}}}}], "levels": [{"transition": "(0/-1)", "above_the_valence_band_eV": {"HSE06": 1.39, "DD-r²SCAN": 2.47, "HSEsol": 1.35}, "growth_of_its_distance_from_the_valence_band_meV_per_GPa": {"HSE06": 2, "DD-r²SCAN": 2, "HSEsol": 2}, "growth_of_its_distance_from_the_conduction_band_meV_per_GPa": {"HSE06": 49, "DD-r²SCAN": 48, "HSEsol": 48}}, {"transition": "(-1/-2)", "above_the_valence_band_eV": {"HSE06": 1.68, "DD-r²SCAN": 2.77, "HSEsol": 1.64}, "growth_of_its_distance_from_the_valence_band_meV_per_GPa": {"HSE06": 4, "DD-r²SCAN": 4, "HSEsol": 4}, "growth_of_its_distance_from_the_conduction_band_meV_per_GPa": {"HSE06": 47, "DD-r²SCAN": 46, "HSEsol": 46}}], "agreement_of_the_methods": "Each of the defect's volumes and slopes has 3 to 4 methods. Of the 17 that aren't close to zero, they agree on every sign, and their range is a median 17% of the largest size. They agree on the order of the charges' volumes.", "series_in_HSE06": {"hydrostatic_pressure": {"volume_change_%": [-1.5, 0.0, 1.5], "pressure_GPa": [3.99, 0.0, -3.74], "band_gap_eV": [8.369, 8.17, 7.973], "charge_0": {"change_in_formation_energy_meV": [117, 0, -145], "mean_distance_from_C_to_its_3_nearest_O_Å": [1.28, 1.282, 1.284], "mean_distance_from_an_empty_site_of_Al_to_its_neighbours_less_any_that_has_left_its_site_Å": [1.924, 1.938, 1.953]}, "charge_-1": {"change_in_formation_energy_meV": [123, 0, -150], "mean_distance_from_C_to_its_3_nearest_O_Å": [1.28, 1.282, 1.284], "mean_distance_from_an_empty_site_of_Al_to_its_neighbours_less_any_that_has_left_its_site_Å": [1.923, 1.936, 1.951]}, "charge_-2": {"change_in_formation_energy_meV": [135, 0, -162], "mean_distance_from_C_to_its_3_nearest_O_Å": [1.28, 1.282, 1.284], "mean_distance_from_an_empty_site_of_Al_to_its_neighbours_less_any_that_has_left_its_site_Å": [1.922, 1.936, 1.95]}, "(0/-1)_above_the_valence_band_eV": [1.397, 1.391, 1.385], "(-1/-2)_above_the_valence_band_eV": [1.694, 1.683, 1.671]}, "biaxial_strain_on_(0 0 1)": {"strain_%": [-2.0, -1.0, 0.0, 1.0, 2.0], "stress_GPa": [-13.01, -6.29, 0.0, 5.88, 11.37], "volume_change_per_unit_strain": 1.52, "band_gap_eV": [8.594, 8.408, 8.17, 7.843, 7.519], "rise_of_the_valence_top_beyond_its_mean_slope_meV": [222, 88, 0, -2, -6], "charge_0": {"change_in_formation_energy_meV": [-183, -61, 0, 3, -49], "mean_distance_from_C_to_its_3_nearest_O_Å": [1.275, 1.279, 1.282, 1.285, 1.288], "mean_distance_from_an_empty_site_of_Al_to_its_neighbours_less_any_that_has_left_its_site_Å": [1.912, 1.925, 1.938, 1.951, 1.965]}, "charge_-1": {"change_in_formation_energy_meV": [-227, -62, 0, -78, -206], "mean_distance_from_C_to_its_3_nearest_O_Å": [1.275, 1.279, 1.282, 1.285, 1.287], "mean_distance_from_an_empty_site_of_Al_to_its_neighbours_less_any_that_has_left_its_site_Å": [1.911, 1.924, 1.936, 1.95, 1.963]}, "charge_-2": {"change_in_formation_energy_meV": [-207, -31, 0, -188, -418], "mean_distance_from_C_to_its_3_nearest_O_Å": [1.276, 1.279, 1.282, 1.285, 1.288], "mean_distance_from_an_empty_site_of_Al_to_its_neighbours_less_any_that_has_left_its_site_Å": [1.912, 1.924, 1.936, 1.949, 1.961]}, "(0/-1)_above_the_valence_band_eV": [1.347, 1.39, 1.391, 1.31, 1.234], "(-1/-2)_above_the_valence_band_eV": [1.702, 1.713, 1.683, 1.573, 1.471]}, "uniaxial_stress_along_[1 0 0]_unless_another_is_named": {"strain_%": [-1.0, 0.0, 1.0], "stress_GPa": [-4.3, 0.0, 4.23], "volume_change_per_unit_strain": 0.53, "band_gap_eV": [8.242, 8.17, 8.053], "rise_of_the_valence_top_beyond_its_mean_slope_meV": [40, 0, 0], "charge_0": {"direction": ["[0 1 0]", null, "[1 1 0]"], "change_in_formation_energy_meV": [-33, 0, -8], "mean_distance_from_C_to_its_3_nearest_O_Å": [1.281, 1.282, 1.283], "mean_distance_from_an_empty_site_of_Al_to_its_neighbours_less_any_that_has_left_its_site_Å": [1.933, 1.938, 1.943]}, "charge_-1": {"direction": ["[0 1 0]", null, "[1 1 0]"], "change_in_formation_energy_meV": [-60, 0, -53], "mean_distance_from_C_to_its_3_nearest_O_Å": [1.281, 1.282, 1.283], "mean_distance_from_an_empty_site_of_Al_to_its_neighbours_less_any_that_has_left_its_site_Å": [1.932, 1.936, 1.941]}, "charge_-2": {"change_in_formation_energy_meV": [-29, 0, -66], "mean_distance_from_C_to_its_3_nearest_O_Å": [1.281, 1.282, 1.283], "mean_distance_from_an_empty_site_of_Al_to_its_neighbours_less_any_that_has_left_its_site_Å": [1.932, 1.936, 1.94]}, "(0/-1)_above_the_valence_band_eV": [1.364, 1.391, 1.347], "(-1/-2)_above_the_valence_band_eV": [1.714, 1.683, 1.669]}}, "run_times": ["HSE06 relaxation and search for lower states of the perfect supercell, in the DFT code (190 atoms): 35 s on one H200.", "HSE06 relaxation and search for lower states, in the DFT code, 3 runs (189 atoms): 26 to 51 s each on one H100.", "HSE06 relaxations and searches for lower states under strain of the perfect supercell, in the DFT code (190 atoms): 43 s on one H100.", "HSE06 relaxations and searches for lower states under strain of the perfect supercell, in the DFT code, 4 runs (190 atoms): 38 to 74 s each on one H200.", "HSE06 relaxations and searches for lower states under strain, in the DFT code, 3 runs (189 atoms): 148 to 170 s each on one H100.", "DD-r²SCAN relaxation and search for lower states of the perfect supercell, in the DFT code (190 atoms): 36 s on one H200.", "DD-r²SCAN relaxation and search for lower states, in the DFT code, 3 runs (189 atoms): 33 to 44 s each on one H100.", "r²SCAN relaxation and search for lower states of the perfect supercell, in the DFT code (190 atoms): 118 s on 8 vCPUs (AMD EPYC).", "r²SCAN relaxation and search for lower states, in the DFT code, 3 runs (189 atoms): 146 to 774 s each on 8 vCPUs (AMD EPYC 9755).", "HSEsol relaxation and search for lower states of the perfect supercell, in the DFT code (190 atoms): 35 s on one H200.", "HSEsol relaxation and search for lower states, in the DFT code, 3 runs (189 atoms): 35 to 39 s each on one H100."]}